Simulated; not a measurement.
{"material": "Pm-3m TaIr₃(100) on Fm-3m GeTe(100)", "family": "metals on semiconductors and insulators", "design": {"substrate": "GeTe Fm-3m", "film": "TaIr3", "fit": 1}, "method": "One abrupt interface between two stoichiometric slabs in vacuum, at 0 K, with the film strained to the substrate. Indices are on the axes of each space group's standard setting. Each crystal was relaxed beforehand in r²SCAN+rVV10 in VASP. The learned potential PET-MAD ranked its faces and endings, and with D3 chose the arrangement, and but for magnetic metals and some other magnets set the film's thinning and inner displacements and each slab's far face, which DFT holds as they are. r²SCAN+rVV10 in our DFT code (PAW, 480 eV, dipole correction) relaxed up to 6 Å on each side of the interface, and the same atoms of each slab alone, for up to three pairs of endings. The values are those of the pair with the highest work of separation less the cost of its two cuts, which is the potential's less what the bare slabs gain in DFT. Band edges are those of the unstrained bulk crystals in HSE06, plus any spin–orbit shift from r²SCAN in VASP, lined up by the atoms' potentials in each slab's middle, and followed to the interface along any field there.", "check_against_measurements": {"summary": "The barriers were compared with published measurements on 249 pairs, whatever face was measured and with a pair's two barriers related by its measured gap, and were 0.45 eV off for electrons and 0.53 for holes (root mean square), with the largest misses on wide gaps. Their differences between two substrates under one metal beat predicting none, though for electrons only narrowly without the gaps of over 5 eV, but those between two metals on one substrate didn't: they were 0.44 eV off against 0.38, though 70% of those measured at 0.2 eV or more had the right sign. The works were compared with those of 62 pairs, mostly from liquid drops on ceramics or glass and then raised by 28% (the median by which the solid metals' calculated surface energies exceed their liquids' measured surface tensions), and were 0.76 J/m² too high on average, most of all on nitrides, SiC and diamond, and their differences were worse than predicting none (1.04 against 0.54 J/m²). The dipole is unchecked. Where two metals' barriers were calculated to differ by 0.65 eV or more, the measured difference was typically a third of that, so a ranking of metals is the calculation's, and may not hold in real contacts. The 25 electron barriers that were calculated at 0.6 eV or less, with 1.5 eV or more for holes, were 0.5 eV too low on average. About a fifth of the library was added after this comparison: most of its magnets, ordered alloys and semimetals, every crystal of over 24 atoms, and those with Pr, Nd or a noble gas. Eleven electron barriers with those metals, seven of them Cr's, were then 0.77 eV off, or 0.43 without Cr on BN, which was 2.2 eV too low. Three more were stopped unfinished.", "properties": {"electron barrier": {"bar": "missed, with an error in a change of substrate of 0.63 eV, against a bar of 0.40 and 1.31 for predicting no change", "least_change_taken_as_resolved": "0.65 eV"}, "hole barrier": {"bar": "missed, with an error in a change of substrate of 0.80 eV, against a bar of 0.40 and 1.71 for predicting no change", "least_change_taken_as_resolved": "0.8 eV"}}, "failed": {"a barrier's change between two metals on one substrate": "an error of 0.44 eV, against a bar of 0.40 and 0.38 for predicting no change", "work of separation": "an error in a change of 1.04 J/m², against a bar of 0.45 and 0.54 for predicting no change"}}, "known_limit": "Against measurements of liquid metals on crystals with a gap, this method's works of separation did worse than predicting no change. They are those of ideal, clean faces, and can be many times the measured ones, above all on diamond, SiC and nitrides. Our DFT code often warns that a k-mesh, which is shifted off Γ, lacks the crystal's symmetry. For 107 bulk crystals with that warning, the HSE06 gaps were within 0.1 eV of VASP's. Its effect on the slabs is untested.", "warnings": ["Spin–orbit coupling may close or invert GeTe's gap, which these edges don't allow for, so they may be out by a few tenths of an eV.", "Nothing tests how far the two crystals would react in time, or whether this interface could be grown. Other faces, endings or oxygen contents can give very different values."], "caution": "Some of these results are doubtful; see the notes after them.", "substrate": {"formula": "GeTe", "space_group": "Fm-3m", "lattice_lengths_A": [5.945, 5.945, 5.945], "face": "(100)", "cells_in_the_ending": 1, "outer_planes_before_relaxing": "GeTe, GeTe at 3.0 Å", "on_the_relaxed_bare_face": "each element's outermost atom lies at a depth of 0.0 Å for Te and 0.2 Å for Ge", "hse06_gap_eV": 0.28, "r2scan_rvv10_gap_without_spin_orbit_coupling_eV": 0.12, "spin_orbit_coupling_included": true, "bare_ionisation_energy_eV": 4.28, "bare_electron_affinity_eV": 4.0}, "film": {"formula": "TaIr3", "space_group": "Pm-3m", "lattice_lengths_A": [3.886, 3.886, 3.886], "face": "(100)", "cells_in_the_ending": 1, "outer_planes_before_relaxing": "Ir₂, TaIr at 1.9 Å", "on_the_relaxed_bare_face": "each element's outermost atom lies at a depth of 0.0 Å for Ir and 1.8 Å for Ta", "note": "The lattice lengths are the unstrained crystal's, and the bare levels the strained film's.", "bare_work_function_eV": 5.01}, "fit": "5 cells of TaIr₃(100) on 4 of GeTe(100), with [02-1] along [011], in 70.7 Å² and 124 atoms; the film is strained by −3.2% and −3.2% in the plane and +2.4% along its normal", "values": {"electron_barrier_eV": 0.28, "hole_barrier_eV": -0.0, "work_of_separation_J_per_m2": 2.59, "shortest_distance_across_A": 2.41, "interface_dipole_eV": 0.73}, "standard_errors": {"work_of_separation_J_per_m2": 0.03, "electron_barrier_eV": 0.22, "hole_barrier_eV": 0.22, "interface_dipole_eV": 0.26, "shortest_distance_across_A": 0.01}, "definitions": {"electron_barrier_eV": "The substrate's conduction edge less the Fermi level.", "hole_barrier_eV": "The Fermi level less the substrate's valence edge.", "work_of_separation_J_per_m2": "The energy to part the interface into two relaxed slabs, with the film still strained.", "shortest_distance_across_A": "The shortest distance between an atom of the substrate and one of the film.", "interface_dipole_eV": "How far joining raises the film's levels against the substrate's, from where a common vacuum level puts them.", "standard_errors": "Rough allowances for tied endings, a field in a slab, charge in r²SCAN's bands or a semimetal's gap on the k-mesh. They aren't statistical, and leave out the method's own error."}, "search": ["the learned potential PET-MAD, with D3's dispersion, relaxed 32 placings of 2 pairs of endings, and has a work of separation of 2.77 J/m² for this one", "GeTe ends, before relaxing and in one cell of its face, in GeTe, GeTe at 3.0 Å", "TaIr₃ ends, before relaxing and in one cell of its face, in Ir₂, TaIr at 1.9 Å"], "other_endings": ["in the same DFT with TaIr₃ ending in TaIr, Ir₂ at 1.9 Å, which ranks 0.06 J/m² behind: electron barrier 0.12 eV, hole barrier 0.16 eV, dipole +1.07 eV and work of separation 2.53 J/m², with a bare work function of 5.20 eV for TaIr₃ and Ir–Ge nearest across (its joined cell's furthest atom, of Ge, moved 0.78 Å; less sure, for charge in r²SCAN's own bands)", "another pair of endings ties with the first, in this ranking or in the potential's alone, so its values could have come first"], "bonding": "shortest distance across 2.41 Å (Ir–Ge, the film's atom first); contacts within 1.17 times their covalent radii and 0.7 Å of both atoms' shortest: Ir–Ge 17.0 per nm² at 2.41–2.76 Å, Ir–Te 11.3 per nm² at 2.66–2.93 Å", "structure": {"cell_A": [[8.407, 0.0, 0.0], [0.0, 8.407, 0.0], [0.0, 0.0, 46.08]], "symbols": "Ge Te Ge Te Ge Te Ge Te Ge Te Ge Te Ge Te Ge Te Ge Te Ge Te Ge Te Ge Te Ge Te Ge Te Ge Te Ge Te Ge Te Ge Te Ge Te Ge Te Ge Te Ge Te Ge Te Ge Te Ge Te Ge Te Ge Te Ge Te Ge Te Ge Te Ge Te Ge Te Ta Ir Ir Ir Ta Ir Ir Ir Ta Ir Ir Ir Ta Ir Ir Ir Ta Ir Ir Ir Ta Ir Ir Ir Ta Ir Ir Ir Ta Ir Ir Ir Ta Ir Ir Ir Ta Ir Ir Ir Ta Ir Ir Ir Ta Ir Ir Ir Ta Ir Ir Ir Ta Ir Ir Ir Ta Ir Ir Ir", "substrate_atoms": 64, "positions_from_the_learned_potential_A": [[2.1, 2.27, 6.68], [0.0, 8.29, 6.5], [8.4, 0.09, 9.34], [2.1, 2.0, 9.46], [2.1, 2.1, 12.48], [0.0, 0.0, 12.48], [0.0, 0.0, 15.45], [2.1, 2.1, 15.45], [2.1, 2.1, 18.43], [0.0, 0.0, 18.43], [0.0, 0.0, 21.4], [2.1, 2.1, 21.4], [1.94, 2.08, 24.22], [0.08, 8.41, 24.38], [0.14, 8.31, 27.87], [2.1, 2.15, 27.3], [2.1, 6.47, 6.68], [0.0, 4.08, 6.5], [8.4, 4.3, 9.34], [2.1, 6.2, 9.46], [2.1, 6.31, 12.48], [0.0, 4.2, 12.48], [0.0, 4.2, 15.45], [2.1, 6.31, 15.45], [2.1, 6.31, 18.43], [0.0, 4.2, 18.43], [0.0, 4.2, 21.4], [2.1, 6.31, 21.4], [1.95, 6.32, 24.22], [0.08, 4.21, 24.39], [8.11, 4.19, 27.3], [2.26, 6.27, 27.31], [6.31, 2.27, 6.68], [4.2, 8.29, 6.5], [4.2, 0.09, 9.34], [6.31, 2.0, 9.46], [6.31, 2.1, 12.48], [4.2, 0.0, 12.48], [4.2, 0.0, 15.45], [6.31, 2.1, 15.45], [6.31, 2.1, 18.43], [4.2, 0.0, 18.43], [4.2, 0.0, 21.4], [6.31, 2.1, 21.4], [6.14, 2.12, 24.23], [4.28, 0.0, 24.39], [3.88, 0.06, 27.32], [6.44, 1.98, 27.29], [6.31, 6.47, 6.68], [4.2, 4.08, 6.5], [4.2, 4.3, 9.34], [6.31, 6.2, 9.46], [6.31, 6.31, 12.48], [4.2, 4.2, 12.48], [4.2, 4.2, 15.45], [6.31, 6.31, 15.45], [6.31, 6.31, 18.43], [4.2, 4.2, 18.43], [4.2, 4.2, 21.4], [6.31, 6.31, 21.4], [6.14, 6.28, 24.22], [4.27, 4.21, 24.35], [4.37, 4.12, 27.91], [6.41, 6.32, 27.28], [3.57, 1.62, 39.58], [2.72, 7.5, 39.52], [4.41, 8.34, 37.58], [1.88, 0.77, 37.58], [3.56, 1.62, 35.56], [2.72, 7.5, 35.6], [4.41, 8.34, 33.61], [1.88, 0.77, 33.62], [3.57, 1.63, 31.57], [2.72, 7.53, 31.6], [4.42, 8.34, 29.69], [1.9, 0.77, 29.66], [5.25, 6.66, 39.58], [4.41, 4.14, 39.52], [6.09, 4.98, 37.58], [3.57, 5.82, 37.58], [5.25, 6.66, 35.56], [4.4, 4.14, 35.6], [6.09, 4.98, 33.61], [3.56, 5.82, 33.61], [5.23, 6.64, 31.59], [4.4, 4.13, 31.58], [6.08, 4.99, 29.65], [3.55, 5.82, 29.67], [0.21, 8.34, 39.58], [7.77, 5.82, 39.52], [1.04, 6.66, 37.58], [6.93, 7.5, 37.58], [0.2, 8.34, 35.56], [7.77, 5.82, 35.6], [1.04, 6.66, 33.62], [6.93, 7.5, 33.62], [0.2, 8.34, 31.57], [7.79, 5.81, 31.6], [1.03, 6.64, 29.68], [6.9, 7.5, 29.69], [1.89, 4.98, 39.58], [1.04, 2.45, 39.52], [2.73, 3.3, 37.58], [0.2, 4.14, 37.58], [1.88, 4.98, 35.56], [1.04, 2.45, 35.6], [2.73, 3.29, 33.61], [0.2, 4.14, 33.62], [1.9, 4.97, 31.58], [1.01, 2.45, 31.61], [2.71, 3.28, 29.66], [0.21, 4.13, 29.69], [6.93, 3.3, 39.58], [6.09, 0.77, 39.52], [7.77, 1.61, 37.58], [5.25, 2.46, 37.58], [6.93, 3.3, 35.56], [6.09, 0.77, 35.6], [7.77, 1.62, 33.62], [5.25, 2.46, 33.61], [6.91, 3.31, 31.58], [6.09, 0.75, 31.61], [7.77, 1.63, 29.68], [5.26, 2.45, 29.66]], "relaxed_positions_A": [[2.1, 2.27, 6.68], [0.0, 8.29, 6.5], [8.4, 0.09, 9.34], [2.1, 2.0, 9.46], [2.1, 2.1, 12.48], [0.0, 0.0, 12.48], [0.0, 0.0, 15.45], [2.1, 2.1, 15.45], [2.1, 2.1, 18.43], [0.0, 0.0, 18.43], [0.0, 0.0, 21.4], [2.1, 2.1, 21.4], [1.89, 2.09, 24.18], [-0.03, 8.42, 24.31], [0.12, 8.23, 28.0], [1.95, 2.29, 27.46], [2.1, 6.47, 6.68], [0.0, 4.08, 6.5], [8.4, 4.3, 9.34], [2.1, 6.2, 9.46], [2.1, 6.31, 12.48], [0.0, 4.2, 12.48], [0.0, 4.2, 15.45], [2.1, 6.31, 15.45], [2.1, 6.31, 18.43], [0.0, 4.2, 18.43], [0.0, 4.2, 21.4], [2.1, 6.31, 21.4], [1.85, 6.33, 24.21], [-0.01, 4.21, 24.29], [7.75, 4.34, 27.6], [2.08, 6.13, 27.32], [6.31, 2.27, 6.68], [4.2, 8.29, 6.5], [4.2, 0.09, 9.34], [6.31, 2.0, 9.46], [6.31, 2.1, 12.48], [4.2, 0.0, 12.48], [4.2, 0.0, 15.45], [6.31, 2.1, 15.45], [6.31, 2.1, 18.43], [4.2, 0.0, 18.43], [4.2, 0.0, 21.4], [6.31, 2.1, 21.4], [6.06, 2.13, 24.19], [4.19, 0.01, 24.29], [3.47, 0.0, 27.65], [6.35, 2.01, 27.4], [6.31, 6.47, 6.68], [4.2, 4.08, 6.5], [4.2, 4.3, 9.34], [6.31, 6.2, 9.46], [6.31, 6.31, 12.48], [4.2, 4.2, 12.48], [4.2, 4.2, 15.45], [6.31, 6.31, 15.45], [6.31, 6.31, 18.43], [4.2, 4.2, 18.43], [4.2, 4.2, 21.4], [6.31, 6.31, 21.4], [6.08, 6.31, 24.19], [4.18, 4.21, 24.25], [4.39, 4.1, 28.0], [6.19, 6.52, 27.36], [3.6, 1.59, 39.72], [2.75, 7.47, 39.67], [4.44, 8.31, 37.73], [1.91, 0.75, 37.73], [3.59, 1.59, 35.71], [2.75, 7.47, 35.74], [4.43, 8.32, 33.73], [1.91, 0.75, 33.75], [3.59, 1.59, 31.68], [2.73, 7.5, 31.74], [4.47, 8.32, 29.85], [1.93, 0.74, 29.69], [5.28, 6.63, 39.72], [4.43, 4.11, 39.67], [6.12, 4.95, 37.73], [3.59, 5.79, 37.73], [5.27, 6.63, 35.71], [4.43, 4.11, 35.74], [6.11, 4.95, 33.75], [3.59, 5.79, 33.75], [5.26, 6.61, 31.73], [4.43, 4.11, 31.75], [6.11, 4.96, 29.75], [3.58, 5.79, 29.81], [0.23, 8.32, 39.72], [7.8, 5.79, 39.67], [1.07, 6.63, 37.73], [6.96, 7.47, 37.73], [0.23, 8.32, 35.71], [7.8, 5.79, 35.74], [1.07, 6.64, 33.75], [6.96, 7.48, 33.75], [0.23, 8.32, 31.68], [7.81, 5.81, 31.76], [1.07, 6.58, 29.79], [6.9, 7.46, 29.82], [1.92, 4.95, 39.72], [1.07, 2.43, 39.67], [2.75, 3.27, 37.73], [0.23, 4.11, 37.73], [1.91, 4.95, 35.71], [1.07, 2.43, 35.74], [2.75, 3.27, 33.75], [0.23, 4.11, 33.74], [1.93, 4.94, 31.72], [1.05, 2.42, 31.77], [2.76, 3.28, 29.82], [0.24, 4.08, 29.85], [6.96, 3.27, 39.72], [6.12, 0.75, 39.67], [7.8, 1.59, 37.73], [5.28, 2.43, 37.73], [6.96, 3.27, 35.71], [6.12, 0.75, 35.74], [7.8, 1.59, 33.76], [5.27, 2.43, 33.75], [6.94, 3.29, 31.69], [6.13, 0.74, 31.78], [7.78, 1.61, 29.79], [5.28, 2.43, 29.8]], "largest_force_eV_per_A": 0.064}, "notes_on_the_results": {"warnings": ["The Fermi level has reached r²SCAN's own valence band, whose carriers hold it back, so the barriers are less sure. The edges are read just behind the relaxed atoms.", "A negative barrier's size isn't reliable, since the edges were corrected after the charge had settled, and the k-mesh misses the band's extremum. It means that there is little or no barrier, and that the other is about the gap."]}, "run_times": ["structure search with the learned potential PET-MAD and D3 (124 atoms): 193 s on 16 vCPUs (AMD EPYC).", "r²SCAN+rVV10 potentials and edges of a bulk crystal in our DFT code (2 atoms): 3 s on 16 vCPUs (AMD EPYC).", "HSE06 band edges of a bulk crystal in our DFT code (2 atoms): 5 s on 16 vCPUs (AMD EPYC).", "r²SCAN+rVV10 relaxation of a slab in our DFT code, 5 runs (60 to 124 atoms): 49 to 1,371 s each on 16 vCPUs (AMD EPYC, Intel Xeon).", "r²SCAN+rVV10 single point of a slab in our DFT code, 4 runs (60 to 124 atoms): 36 to 392 s each on 16 vCPUs (Intel Xeon).", "r²SCAN+rVV10 single point of a slab in our DFT code (124 atoms): 153 s on 60 vCPUs (Intel Xeon)."]}